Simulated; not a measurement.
{"property": "segregation of a dopant, solute or vacancy to a planar fault", "host": "MoSi2", "host_structure": "C11b", "fault": "stacking fault on (1 1 0), with a shift of 1/4[1 -1 1]", "guest": "In on a site of Si", "series": ["Guests on sites of Si at the stacking fault on (1 1 0), with a shift of 1/4[1 -1 1] in C11b MoSi2"], "definition": "A segregation energy is that of the cell with the guest at a site, less that with it at the reference, 12.4 Å from the fault's middle. A negative one means that the fault binds the guest.", "method": "r²SCAN, with plane waves and PAW, in a fixed periodic cell of 132 sites, in which the faults lie 25 Å apart and the guest 9.0 Å from its images. The learned potential PET-MAD, which knows no charge, relaxed 15 starts, with the guest or its neighbours pushed off each site. r²SCAN relaxed every atom, from each ideal site, keeping each start's symmetry. The plane waves faded out smoothly about a cutoff of 450 eV, with Gaussian smearing of 0.2 eV, and energies are taken to zero width. It was relaxed on 3×3×1 k-points, and its energy is on 8×8×2. The DFT code's search for lower electronic states ran on each final structure, on the coarser mesh, and included magnetic ones. PBEsol and RPBE repeated the main sites as single points on r²SCAN's structures, at 300 and 300 eV. The structures were scaled by 0.998 for PBEsol and 1.010 for RPBE, which brings the pure host to that functional's own volume. There is no spin–orbit coupling, and no vibration or temperature. Neighbours are listed out to 3.14 Å, or to 1.22 times the nearest one's distance if that is more.", "known_errors": "These segregation energies haven't been checked against measurements. Wider or longer cells, or denser k-meshes, moved the energies of ten substitutional solutes in nonmagnetic elemental metals by 0.005 eV (5%) on average, and at most by 0.02. Larger cells weren't tried in compounds. A search with three times the starts and no symmetry changed one of 13 cases drawn at random, none of them an interstitial, by over 0.01 eV. That was Ni in TiN, by 0.06, which can leave its site in several directions. A metal's expansion is an estimate, corrected by the finer mesh's stress and a guessed stiffness, and can differ by 0.05 Å from its relaxed structure's.", "segregation_energy_on_the_site_nearest_the_fault's_middle_eV": {"r2SCAN": 0.004, "PBEsol": -0.009, "RPBE": 0.004}, "agreement": "Every method is within 0.01 of zero.", "lowest_site_near_the_fault": {"height_ang": -5.62, "segregation_energy_eV": {"r2SCAN": -0.048, "PBEsol": -0.046, "RPBE": -0.045}}, "sites": [{"height_ang": -1.11, "segregation_energy_eV": {"r2SCAN": 0.004, "PBEsol": -0.009, "RPBE": 0.004}, "r2SCAN": {"without_the_guest": {"neighbours_ang": "1 Si at 2.566, 1 Mo at 2.573, 1 Si at 2.577, 2 Mo at 2.596, 1 Si at 2.603, 1 Mo at 2.606, 2 Si at 2.627, 1 Mo at 2.630", "bader_charge_e": -0.08}, "neighbours_ang": "1 Si at 2.650, 1 Si at 2.658, 1 Si at 2.663, 2 Si at 2.677, 2 Mo at 2.680, 2 Mo at 2.688, 1 Mo at 2.722, 2 Si at 3.160, 1 Si at 3.173, 1 Si at 3.195", "move_off_the_site_ang": 0.02, "bader_charge_e": 0.29, "segregation_on_the_coarser_mesh_eV": 0.004}}, {"height_ang": -3.36, "segregation_energy_eV": {"r2SCAN": 0.026, "PBEsol": 0.015, "RPBE": 0.02}, "r2SCAN": {"without_the_guest": {"neighbours_ang": "1 Si at 2.572, 2 Mo at 2.595, 1 Mo at 2.601, 1 Si at 2.603, 1 Mo at 2.607, 1 Mo at 2.623, 1 Si at 2.624, 1 Si at 2.629, 1 Si at 2.635", "bader_charge_e": -0.08}, "neighbours_ang": "1 Si at 2.639, 1 Mo at 2.663, 2 Si at 2.667, 2 Si at 2.675, 2 Mo at 2.709, 1 Mo at 2.715, 1 Mo at 2.720, 2 Si at 3.183, 1 Si at 3.191, 1 Si at 3.196", "move_off_the_site_ang": 0.05, "bader_charge_e": 0.28, "segregation_on_the_coarser_mesh_eV": 0.028}}, {"height_ang": -5.62, "segregation_energy_eV": {"r2SCAN": -0.048, "PBEsol": -0.046, "RPBE": -0.045}, "r2SCAN": {"without_the_guest": {"neighbours_ang": "1 Si at 2.570, 3 Mo at 2.602, 1 Mo at 2.612, 1 Mo at 2.624, 4 Si at 2.630", "bader_charge_e": -0.07}, "neighbours_ang": "1 Si at 2.639, 1 Mo at 2.664, 3 Si at 2.673, 1 Si at 2.681, 2 Mo at 2.708, 1 Mo at 2.723, 1 Mo at 2.735, 4 Si at 3.194", "move_off_the_site_ang": 0.05, "bader_charge_e": 0.3, "segregation_on_the_coarser_mesh_eV": -0.046}}, {"height_ang": -10.15, "segregation_energy_eV": {"r2SCAN": -0.005}, "r2SCAN": {"without_the_guest": {"neighbours_ang": "1 Si at 2.575, 4 Mo at 2.605, 1 Mo at 2.622, 4 Si at 2.628", "bader_charge_e": -0.08}, "neighbours_ang": "1 Si at 2.644, 1 Mo at 2.662, 2 Si at 2.670, 2 Si at 2.679, 2 Mo at 2.708, 2 Mo at 2.726, 4 Si at 3.193", "move_off_the_site_ang": 0.05, "bader_charge_e": 0.29, "segregation_on_the_coarser_mesh_eV": -0.004}}, {"height_ang": -12.41, "role": "the reference", "stands_at_eV": 0.0, "r2SCAN": {"without_the_guest": {"neighbours_ang": "1 Si at 2.575, 4 Mo at 2.605, 1 Mo at 2.622, 4 Si at 2.628", "bader_charge_e": -0.08}, "neighbours_ang": "1 Si at 2.643, 1 Mo at 2.662, 2 Si at 2.670, 2 Si at 2.679, 2 Mo at 2.708, 2 Mo at 2.726, 4 Si at 3.193", "move_off_the_site_ang": 0.05, "bader_charge_e": 0.29}}], "relaxation_volume_at_the_reference_from_the_cell's_pressure_r2SCAN_ang3": 9.4, "clean_fault_r2SCAN": {"energy_mJ_per_m2": 323, "expansion_along_the_normal_ang": -0.08, "volume_for_each_site_ang3": 13.32}, "perfect_crystal_r2SCAN": {"space_group": "I4/mmm (139)", "unstrained_cell_to_which_the_indices_refer": {"a_ang": 3.202, "b_ang": 3.202, "c_ang": 7.818, "alpha": 90.0, "beta": 90.0, "gamma": 90.0}, "bulk_modulus_at_fixed_shape_and_sites_GPa": 222}, "structures_r2SCAN": {"about": "The atoms are those nearest the guest, in Å from it, with z along the fault's normal.", "cell_ang": [[9.035, 0.0, 0.0], [4.496, 7.837, 0.0], [-2.259, 0.0, 24.824]], "at_a_height_of_-1.11_ang": ["In 0.000 0.000 0.000", "Si 2.292 -1.331 0.013", "Si -0.036 -1.328 2.302", "Si 1.153 0.682 -2.302", "Si -2.335 -1.307 -0.004", "Si -0.052 2.678 0.031", "Mo 2.311 1.356 0.011", "Mo -0.032 1.368 2.307", "Mo -0.008 -2.686 0.029", "Mo -1.193 -0.668 -2.315", "Mo -2.358 1.360 0.015", "Si 1.086 -1.955 -2.232", "Si 2.247 0.016 2.222", "Si -2.260 0.015 2.227", "Si -1.178 1.957 -2.235", "Mo 3.369 -0.653 -2.254", "Si 2.214 2.638 2.240", "Si -1.129 -3.257 -2.242", "Mo 1.091 3.277 -2.237", "Mo 2.257 -2.600 2.254", "Mo -2.282 -2.594 2.239", "Si -3.407 0.669 -2.250", "Si -2.303 2.639 2.248", "Si 3.354 1.967 -2.245", "Si 4.505 0.024 0.016", "Si 2.244 -3.918 0.018", "Si 2.257 3.914 0.015", "Si -0.042 -0.001 -4.522", "Si -3.426 -1.960 -2.262", "Mo 1.108 -0.636 4.493"], "at_the_reference": ["In 0.000 0.000 0.000", "Si -2.288 -1.325 0.000", "Mo 2.304 1.334 0.000", "Si -0.016 2.670 0.000", "Si 2.308 -1.343 0.000", "Si 1.144 0.662 2.330", "Si 1.144 0.663 -2.330", "Mo -0.020 -2.708 0.000", "Mo -2.359 1.331 0.000", "Mo -1.194 -0.692 2.351", "Mo -1.194 -0.691 -2.351", "Si 1.084 -1.976 -2.260", "Si -1.175 1.924 2.260", "Si -1.175 1.925 -2.260", "Si 1.085 -1.977 2.261", "Mo 1.093 3.254 2.284", "Mo 1.092 3.255 -2.284", "Mo 3.366 -0.672 2.284", "Mo 3.366 -0.672 -2.284", "Si -1.137 -3.278 2.274", "Si -1.137 -3.277 -2.274", "Si -3.408 0.645 2.274", "Si -3.408 0.645 -2.274", "Si 2.226 3.890 0.000", "Si 4.482 -0.006 0.000", "Si 3.356 1.943 2.267", "Si 3.356 1.944 -2.267", "Si -0.044 -0.026 4.552", "Si -0.044 -0.025 -4.552", "Si -3.423 -1.983 2.281"]}, "run_times": ["r²SCAN relaxation of the perfect crystal, in the DFT code (3 atoms): 56 s on 8 vCPUs (AMD EPYC).", "a search of a boundary's structures on the learned potential PET-MAD (33 atoms): 34 s on 16 vCPUs (Intel Xeon).", "r²SCAN relaxation of a fault, with single points of it and of the perfect crystal, in the DFT code (33 atoms): 749 s on 16 vCPUs (AMD EPYC).", "a search of a guest's sites and forms on the learned potential PET-MAD (132 atoms): 35 s on 16 vCPUs (AMD EPYC).", "r²SCAN runs of the wide cell without a guest, in the DFT code, 2 runs (132 atoms): 212 to 306 s each on 16 vCPUs (AMD EPYC, Intel Xeon).", "r²SCAN relaxation and single point of a guest at one site, in the DFT code, 5 runs (132 atoms): 1,209 to 3,712 s each on 16 vCPUs (Intel Xeon).", "PBEsol search for the perfect crystal's volume, in the DFT code (3 atoms): 12 s on 8 vCPUs (AMD EPYC).", "PBEsol single points on r²SCAN's structures, in the DFT code, 4 runs (132 atoms): 303 to 663 s each on 16 vCPUs (Intel Xeon, Intel Xeon 6975P-C).", "RPBE search for the perfect crystal's volume, in the DFT code (3 atoms): 15 s on 8 vCPUs (AMD EPYC).", "RPBE single points on r²SCAN's structures, in the DFT code, 4 runs (132 atoms): 306 to 674 s each on 16 vCPUs (Intel Xeon)."]}